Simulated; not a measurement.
{"formula": "Zr2Ta3Ga4", "space_group": "P2_1/c", "property": "orbital make-up of the electronic states", "method": {"name": "r²SCAN, with Löwdin's projections of the states", "program": "our DFT code", "known_error": "In our tests on 61 crystals, our DFT code and VASP agreed within 0.05 eV on a centre and 1 point on a share nine times in ten, but another choice of orbitals often changes a share by 10 to 60% of itself, and typically moves a centre by 0.1 eV, or by 0.3 for an early metal's d and 0.7 for a metal's p."}, "notes": ["Our DFT code projects the states on free atoms' orbitals, made orthogonal by Löwdin's method, and our own script averages over energy, so counts and shares are approximate.", "A shell's centre is the mean energy of the middle 80% of its filled states, over all its element's atoms, and its marks are the means around their 10% and 90% points. Its count includes its share of the bonds, so a formally empty shell has one too.", "Energies are from the Fermi level, and states are counted down to −17 eV. A shell may have gaps between its marks, so its centre is a mean and needn't be a level. Weight in a distant band can pull a mark far out, and the centre too.", "Densities of states are of both spins, and are converged to about 5%, except beside narrow peaks and in dips. Those at the Fermi level are averaged over about 0.1 eV, so beside a steep edge they take in its tail.", "The rest of the states lies in shells that aren't named, such as most elements' outer s, or in no orbital, as between the atoms. Most metals' empty p shells aren't projected on, so their neighbours' counts and shares take in part of that weight.", "These states are calculated without spin–orbit coupling, which would split Ta 5d."], "values": {"filled_shells": {"Zr 4d": {"electrons_per_atom": 3.0, "centre_eV": -1.68, "lower_mark_eV": -5.4, "upper_mark_eV": -0.4}, "Ta 5d": {"electrons_per_atom": 4.0, "centre_eV": -1.85, "lower_mark_eV": -5.3, "upper_mark_eV": -0.5}, "Ga 4s": {"electrons_per_atom": 1.1, "centre_eV": -6.87, "lower_mark_eV": -8.9, "upper_mark_eV": -3.4}, "Ga 4p": {"electrons_per_atom": 2.4, "centre_eV": -2.62, "lower_mark_eV": -6.2, "upper_mark_eV": -0.9}}, "states_at_the_fermi_level_per_eV_per_atom": 0.49, "mean_states_per_eV_per_atom_in_ranges_from_the_fermi_level": {"−1.5 to 0 eV": 0.86, "−0.3 to 0 eV": 0.44, "0 to 0.3 eV": 0.48, "0 to 1.5 eV": 0.33}, "shares_at_the_fermi_level_percent": {"Ta 5d": 52, "Zr 4d": 33, "Ga 4p": 11, "Ga 4s": 1, "the rest": 4}, "states_at_the_fermi_level_per_eV_per_atom_of_its_element": {"Zr 4d": 0.73, "Ta 5d": 0.77, "Ga 4s": 0.009, "Ga 4p": 0.12}}, "structure": {"cell": {"a": 7.034, "b": 7.018, "c": 6.838, "beta": 109.83}, "sites": [["Zr", "4e", 0.3119, 0.1658, 0.4353], ["Ta", "2a", 0, 0, 0], ["Ta", "4e", 0.2451, 0.6867, 0.2552], ["Ga", "4e", 0.0197, 0.1274, 0.6339], ["Ga", "4e", 0.425, 0.5316, 0.6446]], "relaxed_in": "r²SCAN", "starting_structure": "a guess, made by putting other elements into another crystal's structure, and relaxing or resizing it with learned potentials"}, "ground_state": {"method": "r²SCAN", "program": "our DFT code", "energy_above_hull_meV_per_atom": 0, "magnetic_order": "none"}, "notes_on_the_results": {"notes": ["Within 1.5 eV of the Fermi level the density of states, per eV and atom and averaged over about 0.1 eV, is highest (1.12) at the lower end of that range. Within 1.5 eV of the Fermi level it is lowest (0.16) at +0.95 eV."]}, "run_times": {"this_property": ["Our DFT code, r²SCAN single point with density of states (18 atoms, 180 k-points, 10×10×10 k-mesh for the density of states): 1.7 min on 16 vCPUs (AMD EPYC)."]}}